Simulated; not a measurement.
{"property": "local vibrational modes of a defect", "host": "zinc-blende GaAs", "formula": "GaAs", "defect": "Si on a site of As paired with a vacancy of As", "symbol": "Si_As–v_As", "charge": "0", "space_group_of_the_host": "F-43m", "series": ["Local modes of Si on a site of As paired with another defect, in zinc-blende GaAs", "Local modes of Si_As–v_As in zinc-blende GaAs, by charge", "Local modes of Si_As–v_As(0) across hosts"], "method": "Every value is calculated by DFT, and not measured, in the plane-wave PAW program VASP 6.6.1, and is in the meta-GGA r²SCAN unless it's under another method's name. The cell has 64 sites, on the lattice of r²SCAN in our DFT code, with a shifted 2×2×2 k-mesh, a cutoff of 500 eV and the PAW files As_GW, Ga_d_GW and Si. Each run began with a rough one in PBEsol. The form and spin that it starts from were the lowest at this charge in HSE06, in a search of many sites, shapes and spins in our DFT code, on an earlier build, in which this charge is stable for some Fermi levels. That leaves out states whose carrier spreads into the host's bands. Such a search misses a lower form in about 4% of cases. r²SCAN relaxed that start, and moved the light atom (Si#1) by ±0.02 Å along three axes. The other force constants began as the perfect supercell's in r²SCAN, with guessed springs for new bonds. Those that a local mode needs were then calculated, by further moves along it, until at least 95% of it lay along calculated moves. That analysis is by our own code. To compare methods, r²SCAN, the screened hybrid HSE06 and the GGAs PBEsol and RPBE were each set to relax the defect in a cell of 64 sites with one k-point, and to move it there along the highest of those modes, up to three (only the highest of a degenerate set), allowing for a small change in their shape. All keep that one lattice. Each method's own would change its values. There is no dispersion term, spin–orbit coupling, temperature or zero-point expansion of the lattice.", "lab_check": "For modes of heavier atoms, r²SCAN passed a check against 45 measured lines in semiconductors, with none in an oxide. It found no mode for one. Its harmonic values of the rest were 2.0% off on average and 9% at worst, and its changes between defects in one host were 8% off, with the right sign in 269 of the 270 that were over 3%. HSE06 was about 2% off, and PBEsol and RPBE 3 to 4% too low. Over both H and heavier atoms, 45 isotope shifts were 4.6% off. Most of the measured lines were read in abstracts, reviews and tables, and no mode in a gap of the host's bands was among them.", "known_error": "No larger cell was tried in this host. In silicon, a cell of this size with this k-mesh mostly gave wavenumbers up to 3% lower than one of 216 sites, and another structure for H beside Pt or Ag. Harder PAW files at 950 eV changed 115 defects' modes by 0.5% on average and 7% at most. Moving every atom changed three defects' by at most 0.2%. A mode near a band's edge can count as local in one cell and not in another, and one can be missed if it's weakly localised, above all in a gap, or if it lies mostly on a displaced neighbour. Under 1,000 cm⁻¹ HSE06's values, which come from its forces, are now and then rough. ", "definitions": "A local mode here lies outside the perfect crystal's phonon bands (over 1% above their top, or in a gap and 2.5% clear of them), and has at least 30% of its kinetic energy on the light atoms and their neighbours. The defect's other atoms may have modes of their own, which are given apart, and only where they were calculated and lie over 2% above the bands. The point group is that of the atoms within about 3 Å of the defect, to 0.05 Å. Modes that it makes degenerate are given as one, at their mean, since the cell's shape and its k-points can split them, and can lower the point group too. Wavenumbers are harmonic unless they're called anharmonic, and are for each element's commonest isotope. Whether a mode shows in infrared absorption or Raman scattering isn't calculated. A light atom's force constants and own wavenumbers are with every other atom held, along its three principal axes, and aren't lines of a spectrum. Its quartiles are those of the wavenumbers among which its kinetic energy along that axis is shared once all atoms move. Inside the host's bands these are rough, since they rest mostly on the perfect crystal's force constants, and are no sharp lines. A small v is a vacancy.", "structure_in_r²SCAN": {"shape": "One Si lies on a 4-fold site of As, with 4 Ga at 2.34 to 2.41 Å. A 4-fold site of As is empty, 4.03 Å from the Si.", "point_group": "C1", "atoms_Å": {"Si#1": "0.000 0.000 0.000", "Ga#2": "-1.179 1.658 1.166", "Ga#3": "-1.437 -1.333 -1.332", "Ga#4": "1.401 -1.294 1.411", "Ga#5": "1.345 1.448 -1.376"}, "largest_force_left_eV/Å": 0.005}, "electrons_in_r²SCAN": {"net_spin_μB": 0, "least_gap_within_one_spin_at_the_k_point_eV": 0.94, "energies_of_other_net_spins_above_it_unrelaxed_with_64_sites_and_one_k_point_eV": {"2 μB": 1.36}}, "top_of_the_host's_phonon_bands_in_r²SCAN": "285 cm⁻¹, from the force constants of a perfect cell of 216 sites. Those lack the long-range field of the longest longitudinal optical waves, which may lie higher, or in a gap. Without that field a gap among the optical bands can also close, and a mode in it then isn't listed.", "local_modes": [{"r²SCAN_wavenumber_cm⁻¹": 411, "degeneracy": 1, "lies": "44% above the host's phonon bands", "shares_of_its_kinetic_energy": {"Si#1": 0.79, "Ga#2": 0.12, "Ga#3": 0.04, "Ga#4": 0.03}, "moves_for_a_longest_of_1": {"Si#1": "0.17 -0.97 -0.19", "Ga#2": "-0.11 0.20 0.11", "Ga#3": "0.08 0.08 0.07", "Ga#4": "-0.07 0.08 -0.07", "Ga#5": "0.04 0.06 -0.04"}, "changes_of_bonds_with_those_moves": {"Si#1–Ga#2": 1.11, "Si#1–Ga#3": -0.68, "Si#1–Ga#4": -0.64, "Si#1–Ga#5": 0.46}, "direction_of_Si#1's_move": "15° from a ⟨100⟩ direction", "isotopes_in_r²SCAN": [{"change": "³⁰Si in place of ²⁸Si at Si#1", "wavenumber_cm⁻¹": 400, "shift_cm⁻¹": -10.9}], "by_method_with_64_sites_and_one_k_point_cm⁻¹": {"r²SCAN": 411, "HSE06": 414, "PBEsol": 398, "RPBE": 394}, "methods'_range_as_%_of_their_mean": 4.9}, {"r²SCAN_wavenumber_cm⁻¹": 402, "degeneracy": 1, "lies": "41% above the host's phonon bands", "shares_of_its_kinetic_energy": {"Si#1": 0.8, "Ga#4": 0.1, "Ga#3": 0.1}, "moves_for_a_longest_of_1": {"Si#1": "-0.74 0.00 -0.67", "Ga#3": "0.14 0.11 0.13", "Ga#4": "0.14 -0.11 0.14"}, "changes_of_bonds_with_those_moves": {"Si#1–Ga#3": -1.05, "Si#1–Ga#4": 1.06}, "direction_of_Si#1's_move": "3° from a ⟨110⟩ direction", "isotopes_in_r²SCAN": [{"change": "³⁰Si in place of ²⁸Si at Si#1", "wavenumber_cm⁻¹": 391, "shift_cm⁻¹": -10.8}], "by_method_with_64_sites_and_one_k_point_cm⁻¹": {"r²SCAN": 397, "HSE06": 401, "PBEsol": 383, "RPBE": 406}, "methods'_range_as_%_of_their_mean": 5.8}, {"r²SCAN_wavenumber_cm⁻¹": 350, "degeneracy": 1, "lies": "23% above the host's phonon bands", "motion": "It mainly stretches Ga#5–Si#1.", "shares_of_its_kinetic_energy": {"Si#1": 0.73, "Ga#5": 0.14, "Ga#2": 0.08}, "moves_for_a_longest_of_1": {"Si#1": "-0.64 -0.28 0.71", "Ga#2": "0.11 -0.15 -0.11", "Ga#3": "0.05 0.04 0.03", "Ga#4": "-0.04 0.05 -0.06", "Ga#5": "0.16 0.16 -0.17"}, "changes_of_bonds_with_those_moves": {"Si#1–Ga#2": -0.69, "Si#1–Ga#3": -0.22, "Si#1–Ga#4": -0.28, "Si#1–Ga#5": 1.22}, "direction_of_Si#1's_move": "17° from a ⟨110⟩ direction", "isotopes_in_r²SCAN": [{"change": "³⁰Si in place of ²⁸Si at Si#1", "wavenumber_cm⁻¹": 341, "shift_cm⁻¹": -8.5}], "by_method_with_64_sites_and_one_k_point_cm⁻¹": {"r²SCAN": 350, "HSE06": 354, "PBEsol": 339, "RPBE": 349}, "methods'_range_as_%_of_their_mean": 4.3}], "light_atoms_in_r²SCAN": [{"atom": "Si#1", "neighbours_Å": {"Ga#2": 2.345, "Ga#3": 2.37, "Ga#4": 2.372, "Ga#5": 2.408}, "principal_axes": [{"axis": "-0.12 0.98 0.19", "force_constant_eV/Å²": 14.2, "own_wavenumber_cm⁻¹": 372, "quartiles_cm⁻¹": [410, 410, 410]}, {"axis": "0.75 -0.04 0.66", "force_constant_eV/Å²": 13.6, "own_wavenumber_cm⁻¹": 364, "quartiles_cm⁻¹": [400, 400, 400]}, {"axis": "0.65 0.22 -0.72", "force_constant_eV/Å²": 9.81, "own_wavenumber_cm⁻¹": 309, "quartiles_cm⁻¹": [240, 350, 350]}]}], "bonds_by_method_with_64_sites_and_one_k_point_Å": {"mean from Si#1 to Ga#2, Ga#3, Ga#4 and Ga#5": {"r²SCAN": 2.376, "HSE06": 2.379, "PBEsol": 2.378, "RPBE": 2.376}}, "host_crystal": {"primitive_cell_Å": ["2.8340 -2.8341 0.0000", "-2.8340 0.0000 -2.8340", "2.8340 2.8341 0.0000"], "supercell_matrices": {"64 sites": [[2, 4, 2], [2, 0, 2], [2, 0, -2]]}}, "run_times": ["r²SCAN relaxation, force constants and local modes, in VASP, in the small cell, on a 2×2×2 k-mesh (63 atoms): 2,761 s on 32 vCPUs (AMD EPYC).", "r²SCAN relaxation and displacements, in VASP, in the small cell (63 atoms): 1,346 s on 16 vCPUs (Intel Xeon).", "HSE06 relaxation and displacements, in VASP, in the small cell (63 atoms): 1,940 s on 32 vCPUs (Intel Xeon).", "PBEsol relaxation and displacements, in VASP, in the small cell (63 atoms): 481 s on 16 vCPUs (AMD EPYC).", "RPBE relaxation and displacements, in VASP, in the small cell (63 atoms): 527 s on 16 vCPUs (Intel Xeon).", "r²SCAN single point at another spin, in VASP, in the small cell (63 atoms): 132 s on 32 vCPUs (AMD EPYC)."]}